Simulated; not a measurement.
{"formula": "Sr2BiF2", "space_group": "I4/mmm", "property": "Bader charges", "method": {"name": "r²SCAN, with Bader's analysis of the density", "program": "our DFT code", "known_error": "In our tests on over 100 crystals, our DFT code's and VASP's mean charges of an element differed by 0.01 e in the median, and by about 0.3 e at most, in perchlorates, where our DFT code's match a calculation with all the electrons."}, "notes": ["A Bader charge is not an oxidation state: in a salt it's usually smaller, and in an alloy it also counts how the atoms share the space.", "Our own script averages the atoms' charges, and gives any maximum of the density on a bond between two like atoms of a non-metal or metalloid to those atoms.", "Electrons between the atoms, as in an electride, count as an atom's unless the density has a maximum there.", "The values leave out spin–orbit coupling."], "structure": {"cell": {"a": 4.068, "c": 14.386}, "sites": [["Sr", "4e", 0, 0, 0.3477], ["Bi", "2a", 0, 0, 0], ["F", "4d", 0, 0.5, 0.25]], "relaxed_in": "r²SCAN", "starting_structure": "a guess, made by putting other elements into another crystal's structure, and relaxing or resizing it with learned potentials"}, "values": {"mean_charges_e": {"Sr": 1.57, "Bi": -1.39, "F": -0.88}, "mean_basin_volumes_Å3": {"Sr": 18.5, "Bi": 52.4, "F": 14.8}}, "ground_state": {"method": "r²SCAN", "program": "our DFT code", "energy_above_hull_meV_per_atom": 0, "magnetic_order": "none"}, "run_times": {"this_property": ["Our DFT code, r²SCAN single point with Bader charges (5 atoms, 800 k-points): 11 s on 4 vCPUs (AMD EPYC)."]}}